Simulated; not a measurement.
{"formula": "AgSO4", "space_group": "Pnma", "property": "effective masses", "method": {"name": "r²SCAN without spin–orbit coupling or phonons, as the bare bands' conductivity masses, averaged over each edge's carriers at 300 K", "program": "The DFT code and BoltzTraP2 26.3.1", "known_error": "We have no test on magnets, whose masses depend strongly on the functional."}, "notes": ["A carrier's mass is the harmonic mean over directions.", "The distance to the next band is the least at one k-point, among the states within 0.1 eV of the edge.", "The moments are held in their order, which a real crystal may have lost at 300 K. Another order, even of nearly the same energy, can halve or double a heavy mass.", "Coordinates of k are in the reciprocal axes of the conventional cell.", "The remaining notes are on the crystal's structure and ground state.", "r²SCAN can choose the wrong magnetic order, or give one to a crystal that really has none."], "caution": "Some of these results are doubtful; see the notes after them.", "structure": {"cell": {"a": 8.721, "b": 7.282, "c": 5.097}, "sites": [["Ag", "4a", 0, 0, 0], ["S", "4c", 0.189, 0.25, 0.461], ["O", "4c", 0.142, 0.25, 0.7343], ["O", "4c", 0.3654, 0.25, 0.4435], ["O", "8d", 0.1411, 0.0796, 0.3286]], "relaxed_in": "r²SCAN", "starting_structure": "a guess, made by putting other elements into another crystal's structure, and relaxing or resizing it with learned potentials"}, "values": {"electron_mass_mₑ": 2.5, "electron_masses_by_direction_mₑ": {"along b": 2.2, "along c": 2.5, "along a": 3.0}, "electron_density_of_states_mass_mₑ": 2.4, "effective_density_of_conduction_states_at_300_K_per_cm3": 9.4e+19, "conduction_bottom_at": "zone-boundary point k = (0, 0.5, 0)", "distance_to_the_next_conduction_band_of_its_spin_eV": 0.12, "hole_mass_mₑ": 2.4, "hole_masses_by_direction_mₑ": {"along b": 1.4, "along c": 2.9, "along a": 5.8}, "hole_density_of_states_mass_mₑ": 6.3, "effective_density_of_valence_states_at_300_K_per_cm3": 4e+20, "valence_top_at": "zone-boundary point k = (0, 0.5, 0)", "distance_to_the_next_valence_band_of_its_spin_eV": 0.0}, "ground_state": {"method": "r²SCAN", "program": "dft", "energy_above_hull_meV_per_atom": 0, "magnetic_order": "antiferromagnetic"}, "notes_on_the_results": {"notes": ["HSE06 puts the valence top at zone-boundary point k = (0, 0, 0.5), so the holes' masses may differ from these.", "The gap of these bands, 0.43 eV, is well under HSE06's, 1.78, so their edges may be other states than the real ones, or have other shapes.", "A check of the slopes at some points suggests that the interpolation makes the holes about 8% too heavy.", "The remaining notes are on the crystal's structure and ground state.", "Without a U, the gap in r²SCAN of a compound with moments on an open d shell can be several times too narrow."]}, "run_times": {"this_property": ["r²SCAN single point with band energies, 6 runs (24 atoms, 120 k-points, spin-polarised): from 25 s (bands at 53 k-points) to 51 s (bands at 320 k-points) on 16 vCPUs (AMD EPYC), summing to 3.9 min.", "BoltzTraP2, band interpolation and Boltzmann transport (24 atoms, 16 bands, 761 irreducible k-points): 59 s on 4 vCPUs (AMD EPYC).", "Together these used 67 vCPU-minutes."]}}